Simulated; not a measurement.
{"material": "Pnma SrCaSn(101) on P4₂/mmc PtS(110)", "family": "junctions of semiconductors and insulators", "design": {"substrate": "PtS", "film": "SrCaSn", "fit": 1}, "method": "One abrupt interface between two stoichiometric slabs in vacuum, at 0 K, with the film strained to the substrate. Indices are on the axes of each space group's standard setting. Each crystal was relaxed beforehand in r²SCAN+rVV10 in VASP. The learned potential PET-MAD ranked its faces and endings, and with D3 chose the arrangement, and but for magnetic metals and some other magnets set the film's thinning and inner displacements and each slab's far face, which DFT holds as they are. r²SCAN+rVV10 in our DFT code (PAW, 480 eV, dipole correction) relaxed up to 6 Å on each side of the interface, and the same atoms of each slab alone, for up to three pairs of endings. The values are those of the pair with the highest work of separation less the cost of its two cuts, which is the potential's less what the bare slabs gain in DFT. Band edges are those of the unstrained bulk crystals in HSE06, plus any spin–orbit shift from r²SCAN in VASP, lined up by the atoms' potentials in each slab's middle, and followed to the interface along any field there.", "check_against_measurements": {"summary": "The valence offsets were compared with published measurements on 103 pairs, whatever face was measured, and the conduction offsets on 40, many of them derived from measured gaps. They were 0.91 and 0.93 eV off (root mean square). Half of the valence offsets were within 0.38 eV, but 19 missed by over 1 eV, and the worst by 3.9 eV. Sorted afterwards, those with a face that is said to be made neutral by a partly filled plane, or with a warning of a field, did no better than predicting no change, and those with a gap of over 6 eV were about 1.2 eV off. The work and the dipole are unchecked. About a fifth of the library was added after this comparison: most of its magnets, ordered alloys and semimetals, every crystal of over 24 atoms, and those with Pr, Nd or a noble gas.", "properties": {"valence offset": {"bar": "missed, with a mean error in a change of 0.92 eV, against a bar of 0.35 and 1.76 for predicting no change", "least_change_taken_as_resolved": "0.95 eV"}, "conduction offset": {"bar": "missed, with a mean error in a change of 0.70 eV, against a bar of 0.35 and 1.42 for predicting no change", "least_change_taken_as_resolved": "0.95 eV"}}}, "warnings": ["Nothing tests how far the two crystals would react in time, or whether this interface could be grown. Other faces, endings or oxygen contents can give very different values."], "caution": "Some of these results are doubtful; see the notes after them.", "substrate": {"formula": "PtS", "space_group": "P4_2/mmc", "lattice_lengths_A": [3.476, 3.476, 6.121], "face": "(110)", "cells_in_the_ending": 1, "outer_planes_before_relaxing": "Pt, S₂ at 1.2 Å, Pt₂ at 2.5 Å (the cut goes through a plane of Pt₂, and leaves it partly filled, with Pt)", "on_the_relaxed_bare_face": "each element's outermost atom lies at a depth of 0.0 Å for Pt and 0.0 Å for S", "hse06_gap_eV": 1.57, "r2scan_rvv10_gap_without_spin_orbit_coupling_eV": 0.8, "spin_orbit_coupling_included": true, "bare_ionisation_energy_eV": 6.25, "bare_electron_affinity_eV": 4.69}, "film": {"formula": "SrCaSn", "space_group": "Pnma", "lattice_lengths_A": [8.417, 5.141, 9.607], "face": "(101)", "cells_in_the_ending": 1, "outer_planes_before_relaxing": "SrSn, Sr at 0.3 Å, Ca at 0.8 Å, Sn at 1.4 Å", "on_the_relaxed_bare_face": "each element's outermost atom lies at a depth of 0.0 Å for Sr, 0.4 Å for Sn and 1.0 Å for Ca", "note": "The lattice lengths are the unstrained crystal's, and the bare levels the strained film's.", "hse06_gap_eV": 0.62, "r2scan_rvv10_gap_without_spin_orbit_coupling_eV": 0.57, "spin_orbit_coupling_included": true, "bare_ionisation_energy_eV": 2.87, "bare_electron_affinity_eV": 2.25}, "fit": "1 cell of SrCaSn(101) on 2 of PtS(110), with [010] along [1-10], in 60.2 Å² and 120 atoms; the film is strained by −4.2% and −4.4% in the plane and +3.3% along its normal", "values": {"valence_offset_eV": 0.74, "conduction_offset_eV": -0.2, "work_of_separation_J_per_m2": 2.43, "shortest_distance_across_A": 2.51, "interface_dipole_eV": -2.64, "alignment": "straddling (type I), with the lower conduction edge in SrCaSn and the higher valence edge in SrCaSn"}, "standard_errors": {}, "definitions": {"valence_offset_eV": "The film's valence edge less the substrate's.", "conduction_offset_eV": "The film's conduction edge less the substrate's.", "work_of_separation_J_per_m2": "The energy to part the interface into two relaxed slabs, with the film still strained.", "shortest_distance_across_A": "The shortest distance between an atom of the substrate and one of the film.", "interface_dipole_eV": "How far joining raises the film's levels against the substrate's, from where a common vacuum level puts them."}, "search": ["the learned potential PET-MAD, with D3's dispersion, relaxed 32 placings, and has a work of separation of 2.50 J/m² for this one", "PtS ends, before relaxing and in one cell of its face, in Pt, S₂ at 1.2 Å, Pt₂ at 2.5 Å (the cut goes through a plane of Pt₂, and leaves it partly filled, with Pt)", "SrCaSn ends, before relaxing and in one cell of its face, in SrSn, Sr at 0.3 Å, Ca at 0.8 Å, Sn at 1.4 Å"], "other_endings": [], "bonding": "shortest distance across 2.51 Å (Sn–Pt, the film's atom first); contacts within 1.17 times their covalent radii and 0.7 Å of both atoms' shortest: Sn–Pt 5.0 per nm² at 2.51–3.07 Å, Ca–S 3.3 per nm² at 2.78–3.12 Å, Ca–Pt 5.0 per nm² at 2.79–3.17 Å, Sr–S 10.0 per nm² at 2.80–3.41 Å, Sr–Pt 6.6 per nm² at 2.97–3.39 Å", "structure": {"cell_A": [[4.916, 0.0, 0.0], [0.0, 12.243, 0.0], [0.0, 0.0, 60.48]], "symbols": "Pt S S Pt Pt S S Pt Pt S S Pt Pt S S Pt Pt S S Pt Pt S S Pt Pt S S Pt Pt S S Pt Pt S S Pt Pt S S Pt Pt S S Pt Pt S S Pt Pt S S Pt Pt S S Pt Pt S S Pt Pt S S Pt Pt S S Pt Pt S S Pt Sn Sr Sr Ca Sn Ca Ca Sn Ca Sr Sr Sn Sn Sr Sr Ca Sn Ca Ca Sn Ca Sr Sr Sn Sn Sr Sr Ca Sn Ca Ca Sn Ca Sr Sr Sn Sn Sr Sr Ca Sn Ca Ca Sn Ca Sr Sr Sn", "substrate_atoms": 72, "positions_from_the_learned_potential_A": [[3.3, 11.8, 7.14], [4.71, 1.29, 7.21], [0.18, 4.38, 7.22], [1.14, 12.17, 8.58], [3.75, 2.95, 8.47], [2.42, 1.51, 9.75], [2.51, 4.54, 9.77], [3.71, 12.24, 10.95], [1.25, 3.05, 11.0], [0.0, 1.53, 12.2], [0.0, 4.59, 12.2], [1.23, 0.0, 13.43], [3.69, 3.06, 13.43], [2.46, 1.53, 14.66], [2.46, 4.59, 14.66], [3.69, 0.0, 15.89], [1.23, 3.06, 15.89], [0.0, 1.53, 17.11], [0.0, 4.59, 17.11], [1.23, 0.0, 18.34], [3.69, 3.06, 18.34], [2.46, 1.53, 19.57], [2.46, 4.59, 19.57], [3.69, 0.0, 20.8], [1.23, 3.06, 20.8], [0.0, 1.53, 22.03], [0.0, 4.59, 22.03], [1.22, 12.24, 23.27], [3.67, 3.05, 23.29], [2.5, 1.5, 24.53], [2.31, 4.51, 24.5], [3.83, 12.12, 25.62], [1.09, 2.92, 25.78], [0.2, 1.19, 27.04], [4.37, 4.16, 26.91], [2.34, 3.6, 28.2], [3.3, 5.68, 7.14], [4.71, 7.41, 7.21], [0.18, 10.5, 7.22], [1.14, 6.05, 8.58], [3.75, 9.07, 8.47], [2.42, 7.63, 9.75], [2.51, 10.66, 9.77], [3.71, 6.11, 10.95], [1.25, 9.17, 11.0], [0.0, 7.65, 12.2], [0.0, 10.71, 12.2], [1.23, 6.12, 13.43], [3.69, 9.18, 13.43], [2.46, 7.65, 14.66], [2.46, 10.71, 14.66], [3.69, 6.12, 15.89], [1.23, 9.18, 15.89], [0.0, 7.65, 17.11], [0.0, 10.71, 17.11], [1.23, 6.12, 18.34], [3.69, 9.18, 18.34], [2.46, 7.65, 19.57], [2.46, 10.71, 19.57], [3.69, 6.12, 20.8], [1.23, 9.18, 20.8], [0.0, 7.65, 22.03], [0.0, 10.71, 22.03], [1.23, 6.1, 23.24], [3.7, 9.17, 23.23], [2.55, 7.59, 24.42], [2.45, 10.68, 24.44], [3.67, 5.98, 25.69], [1.28, 9.06, 25.62], [0.25, 7.38, 26.79], [0.01, 10.52, 26.89], [3.81, 8.92, 28.22], [4.25, 4.37, 53.0], [1.79, 6.7, 53.34], [4.23, 1.15, 52.74], [1.78, 10.49, 52.39], [4.24, 8.83, 51.81], [1.79, 3.56, 51.37], [4.25, 6.07, 50.37], [1.78, 0.64, 50.21], [4.24, 11.12, 49.58], [1.79, 8.55, 48.98], [4.25, 2.71, 48.69], [1.79, 5.22, 48.54], [4.25, 9.63, 46.72], [1.79, 12.15, 46.69], [4.24, 6.23, 46.37], [1.79, 3.65, 45.81], [4.24, 1.9, 45.24], [1.79, 8.76, 44.93], [4.24, 11.34, 43.9], [1.78, 5.96, 43.59], [4.24, 4.21, 43.02], [1.78, 1.62, 42.46], [4.24, 7.95, 42.14], [1.78, 10.47, 42.11], [4.25, 2.7, 40.18], [1.79, 5.22, 40.15], [4.24, 11.55, 39.83], [1.79, 8.97, 39.27], [4.24, 7.22, 38.7], [1.79, 1.84, 38.39], [4.24, 4.42, 37.36], [1.78, 11.27, 37.05], [4.24, 9.53, 36.48], [1.78, 6.94, 35.92], [4.24, 1.03, 35.6], [1.78, 3.55, 35.58], [4.22, 7.96, 33.76], [1.77, 10.54, 33.61], [4.27, 4.44, 33.28], [1.83, 1.91, 32.55], [4.28, 0.27, 32.13], [1.75, 7.0, 32.17], [4.15, 9.71, 30.92], [1.85, 4.37, 30.64], [4.55, 2.42, 29.43], [2.3, 11.77, 28.15], [4.21, 5.97, 29.05], [1.59, 8.42, 29.36]], "relaxed_positions_A": [[3.3, 11.8, 7.14], [4.71, 1.29, 7.21], [0.18, 4.38, 7.22], [1.14, 12.17, 8.58], [3.75, 2.95, 8.47], [2.42, 1.51, 9.75], [2.51, 4.54, 9.77], [3.71, 12.24, 10.95], [1.25, 3.05, 11.0], [0.0, 1.53, 12.2], [0.0, 4.59, 12.2], [1.23, 0.0, 13.43], [3.69, 3.06, 13.43], [2.46, 1.53, 14.66], [2.46, 4.59, 14.66], [3.69, 0.0, 15.89], [1.23, 3.06, 15.89], [0.0, 1.53, 17.11], [0.0, 4.59, 17.11], [1.23, 0.0, 18.34], [3.69, 3.06, 18.34], [2.46, 1.53, 19.57], [2.46, 4.59, 19.57], [3.69, 0.0, 20.8], [1.23, 3.06, 20.8], [0.0, 1.53, 22.03], [0.0, 4.59, 22.03], [1.24, 12.24, 23.27], [3.65, 3.05, 23.28], [2.5, 1.5, 24.55], [2.32, 4.52, 24.51], [3.84, 12.12, 25.66], [1.08, 2.94, 25.79], [0.19, 1.23, 27.05], [4.36, 4.16, 26.91], [2.31, 3.57, 28.27], [3.3, 5.68, 7.14], [4.71, 7.41, 7.21], [0.18, 10.5, 7.22], [1.14, 6.05, 8.58], [3.75, 9.07, 8.47], [2.42, 7.63, 9.75], [2.51, 10.66, 9.77], [3.71, 6.11, 10.95], [1.25, 9.17, 11.0], [0.0, 7.65, 12.2], [0.0, 10.71, 12.2], [1.23, 6.12, 13.43], [3.69, 9.18, 13.43], [2.46, 7.65, 14.66], [2.46, 10.71, 14.66], [3.69, 6.12, 15.89], [1.23, 9.18, 15.89], [0.0, 7.65, 17.11], [0.0, 10.71, 17.11], [1.23, 6.12, 18.34], [3.69, 9.18, 18.34], [2.46, 7.65, 19.57], [2.46, 10.71, 19.57], [3.69, 6.12, 20.8], [1.23, 9.18, 20.8], [0.0, 7.65, 22.03], [0.0, 10.71, 22.03], [1.23, 6.1, 23.25], [3.69, 9.17, 23.22], [2.56, 7.59, 24.44], [2.47, 10.68, 24.46], [3.7, 5.98, 25.68], [1.29, 9.08, 25.65], [0.25, 7.4, 26.82], [0.04, 10.53, 26.91], [3.69, 8.94, 28.16], [4.18, 4.35, 53.05], [1.73, 6.68, 53.38], [4.17, 1.13, 52.78], [1.72, 10.46, 52.43], [4.18, 8.8, 51.85], [1.72, 3.53, 51.41], [4.18, 6.04, 50.42], [1.72, 0.61, 50.25], [4.18, 11.09, 49.62], [1.72, 8.52, 49.03], [4.18, 2.68, 48.73], [1.72, 5.19, 48.58], [4.18, 9.6, 46.76], [1.72, 12.12, 46.73], [4.18, 6.21, 46.41], [1.72, 3.63, 45.86], [4.18, 1.88, 45.29], [1.72, 8.74, 44.98], [4.18, 11.32, 43.94], [1.72, 5.93, 43.63], [4.18, 4.19, 43.06], [1.72, 1.6, 42.51], [4.18, 7.93, 42.19], [1.72, 10.45, 42.16], [4.18, 2.68, 40.22], [1.72, 5.2, 40.19], [4.18, 11.53, 39.87], [1.72, 8.94, 39.32], [4.18, 7.19, 38.75], [1.72, 1.81, 38.44], [4.18, 4.39, 37.4], [1.72, 11.25, 37.09], [4.18, 9.5, 36.52], [1.72, 6.92, 35.97], [4.18, 1.0, 35.65], [1.72, 3.52, 35.62], [4.14, 7.97, 33.77], [1.71, 10.51, 33.65], [4.2, 4.47, 33.37], [1.77, 1.91, 32.63], [4.22, 0.26, 32.1], [1.67, 7.01, 32.18], [4.1, 9.68, 30.89], [1.85, 4.36, 30.69], [4.54, 2.43, 29.49], [2.33, 11.88, 28.2], [4.18, 5.97, 29.03], [1.55, 8.4, 29.36]], "largest_force_eV_per_A": 0.034}, "notes_on_the_results": {"warnings": ["PtS's bare levels, and so the dipole, are those of its partly filled plane, and may be far from a real surface's. So may the line-up, where the crystals hardly bond.", "The joined cell has next to no gap in r²SCAN, so the offsets depend on how the states there are filled.", "The joined cell has rearranged, moving an atom of Pt in PtS by 1.5 Å and an atom of Sr in SrCaSn by 1.4 Å, and another search could end elsewhere.", "The crystals have begun to react or mix, and the values include that. These atoms have lost at least half of their shortest bonds to their own crystal, and are bonded to the other: 1 Pt of PtS (from S to Sn).", "Alone, the slab of PtS has rearranged, moving an atom of Pt by 1.2 Å. Its bare levels are that slab's, and the work is measured against it."]}, "run_times": ["structure search with the learned potential PET-MAD and D3 (120 atoms): 301 s on 16 vCPUs (AMD EPYC).", "r²SCAN+rVV10 potentials and edges of a bulk crystal in our DFT code, 2 runs (4 to 12 atoms): 8 to 11 s each on 16 vCPUs (AMD EPYC, Intel Xeon).", "HSE06 band edges of a bulk crystal in our DFT code, 2 runs (4 to 12 atoms): 8 to 14 s each on 16 vCPUs (AMD EPYC, Intel Xeon).", "r²SCAN+rVV10 relaxation of a slab in our DFT code, 3 runs (48 to 120 atoms): 83 to 1,708 s each on 16 vCPUs (Intel Xeon).", "r²SCAN+rVV10 single point of a slab in our DFT code, 3 runs (48 to 120 atoms): 41 to 685 s each on 16 vCPUs (Intel Xeon)."]}